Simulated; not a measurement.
{"property": "migration barrier, by several methods", "host": "InP", "host_structure": "zinc-blende", "defect": "interstitial Zr", "charge": 4, "unpaired_electrons": 0, "definition": "The highest point of the lowest path that was found on which the guest can travel without end in at least one direction, counted from the defect's lowest form (a form is a relaxed local minimum), at a fixed charge and spin. As for diffusion in equilibrium, the path needn't pass through that form, though a guest that starts there has to get out of it first. The guest may take a host atom's site while that atom stays beside it (within 3.3 Å for the lowest form, unless the path has a lower one, and about 4.7 Å on the way, or 0.3 Å more in the larger cell). It leaves out the energy to form the defect, and any trapping at others. That path is r²SCAN's, for travel in all three dimensions. A rough first look in r²SCAN tried the charges +4, +3, +2, +1 and 0. This one was taken as the lowest of those over part of the gap. It needn't be the stable one at a given Fermi level.", "in_every_method": "The structures are r²SCAN's, in fixed supercells on the host's r²SCAN lattice, and the other methods' values are at those. A method shares the doubts of those that it builds on. There is no zero-point, thermal or spin–orbit term, and the two functionals have no added dispersion term. The values are for supercells with no spin polarisation, and a state with opposite moments on two parts of the defect can be lower. A charged cell has a uniform background, and no correction, which would nearly cancel in a barrier.", "check_against_measurements": "The measured barriers were of guests and vacancies, mostly in silicon, all under 2.1 eV, and none of a halogen. RPA+ and CCSD(T) came no nearer than r²SCAN. The search can miss a lower form or path, which no later method would mend, and a measured barrier can include trapping or be along a harder direction.", "methods": [{"method": "r²SCAN", "program": "dft", "how": "Plane-wave PAW DFT, on the host's r²SCAN lattice, with the supercell fixed and all atoms free. Forms were relaxed from many starts and joined by climbing-image elastic bands, in r²SCAN at 420 eV, in 64 sites with 2×2×2 k-points. The search then went on from its low forms and hops in 216 sites with one mean-value k-point. In all it took 60 relaxations and 32 bands in r²SCAN. r²SCAN's barrier is from single points on the deciding structures, at 520 eV with 2×2×2 k-points. Those runs were made earlier, and aren't among the times below.", "known_error": "It missed 20 measured barriers in covalent semiconductors by 0.11 eV on average (at worst 0.75 too low).", "barrier_eV": 2.38}, {"method": "HSE06", "program": "dft", "how": "r²SCAN's value, plus the change from r²SCAN to HSE06 in self-consistent single points, in 64 sites at 520 eV with 2×2×2 k-points.", "known_error": "It missed 20 measured barriers in covalent semiconductors by 0.14 eV on average (at worst 0.76 too low).", "barrier_eV": 2.5}, {"method": "RPA+ on r²SCAN's orbitals", "program": "dft", "how": "r²SCAN's value, plus the change from r²SCAN to exact exchange with random-phase correlation and a local short-range correction, evaluated once on r²SCAN's orbitals. That is for the whole cell of 64 sites at 500 eV, without the cores' correlation, at the one k-point (½, ½, 0).", "known_error": "It missed 19 measured barriers in covalent semiconductors by 0.11 eV on average (at worst 0.78 too low). Another k-point moved its change by up to 0.24 eV in a test with a small gap, and by 0.03 or less in four others.", "barrier_eV": 2.43, "each_run_with_its_scf": ["18.6 minutes on 32 vCPUs, with 20 GiB", "19.8 minutes on 32 vCPUs, with 20 GiB"]}, {"method": "RPA+ on HSE06's orbitals", "program": "dft", "how": "HSE06's value, plus the change from HSE06 to exact exchange with random-phase correlation and a local short-range correction, evaluated once on HSE06's orbitals. That is for the whole cell of 64 sites at 500 eV, without the cores' correlation, at the one k-point (½, ½, 0).", "known_error": "It missed 20 measured barriers in covalent semiconductors by 0.11 eV on average (at worst 0.77 too low). Other k-points moved its change by up to 0.05 eV in five hops in Si and Ge.", "barrier_eV": 2.44, "each_run_with_its_scf": ["24.6 minutes on 32 vCPUs, with 28 GiB", "23.7 minutes on 32 vCPUs, with 28 GiB"]}, {"method": "CCSD(T) embedded in RPA+", "program": "dft", "how": "The value in RPA+ on HSE06's orbitals, plus the change when coupled cluster with singles, doubles and perturbative triples replaces it for 40 electrons on and around 1 Zr and 4 P, in the same cell and at the same k-point. It keeps about 8 to 11 virtual natural orbitals for each occupied one, with an MP2 correction for more. The rest of the crystal stays in RPA+.", "known_error": "It missed 20 measured barriers in covalent semiconductors by 0.11 eV on average (at worst 0.73 too low). A larger region or more virtual orbitals moved it by up to 0.03 eV in five simple closed-shell hops.", "barrier_eV": 2.47, "each_run_with_its_scf_and_rpa": ["48.5 minutes on 32 vCPUs, with 40 GiB", "51.5 minutes on 32 vCPUs, with 40 GiB"]}], "warnings_in_those_runs": {"correlation_precision": "With these settings, the correlated method runs partly below double precision."}, "structures": {"about": "r²SCAN's places in the smaller cell, in Å, of the atoms near the change, at the minimum and then at the saddle, where like atoms are paired by nearness. The saddle needn't lie beside the minimum, so the arrows needn't show a single hop, and an atom's periodic image may be nearer to the guest than the place that is shown. A star marks CCSD(T)'s region.", "unit_cell_ang": [[5.907, 0.0, 0.0], [0.0, 5.907, 0.0], [0.0, 0.0, 5.907]], "supercell_ang": [[0.0, 0.0, 11.814], [11.814, 0.0, 0.0], [0.0, 11.814, 0.0]], "atoms": ["Zr* 0.00 0.00 0.00 → -0.72 0.72 0.72", "P* 1.45 1.45 1.45 → 1.49 1.51 1.51", "P* -1.45 -1.45 1.45 → -1.51 -1.49 1.51", "P* -1.45 1.45 -1.45 → -1.51 1.51 -1.49", "P* 1.45 -1.45 -1.45 → 1.43 -1.43 -1.43", "In -3.20 0.00 0.00 → -3.40 -0.14 -0.14", "In 0.00 3.20 0.00 → 0.14 3.40 -0.14", "In 0.00 0.00 3.20 → 0.14 -0.14 3.40", "In 0.00 0.00 -3.20 → 0.03 -0.03 -3.02", "In 3.20 0.00 0.00 → 3.02 -0.03 -0.03", "In 0.00 -3.20 0.00 → 0.03 -3.02 -0.03"]}, "run_times": ["r²SCAN single point, in the DFT code, 2 runs (65 atoms): 27 to 28 s each on 16 vCPUs (AMD EPYC).", "HSE06 single point, in the DFT code, 2 runs (65 atoms): 173 to 177 s each on 16 vCPUs (AMD EPYC).", "RPA+ single point on r²SCAN's orbitals, in the DFT code, 2 runs (65 atoms): 1,118 to 1,186 s each on 32 vCPUs (AMD EPYC).", "RPA+ single point on HSE06's orbitals, in the DFT code, 2 runs (65 atoms): 1,426 to 1,479 s each on 32 vCPUs (AMD EPYC).", "CCSD(T) within RPA+ single point on HSE06's orbitals, in the DFT code, 2 runs (65 atoms): 2,914 to 3,092 s each on 32 vCPUs (AMD EPYC)."]}